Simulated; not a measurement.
{"material": "P-42₁m BaSe₃(100) on P6₃/mmc CaIn₂P₂(0001)", "family": "junctions of semiconductors and insulators", "design": {"substrate": "CaIn2P2", "film": "BaSe3", "fit": 1}, "method": "One abrupt interface between two stoichiometric slabs in vacuum, at 0 K, with the film strained to the substrate. Indices are on the axes of each space group's standard setting. Each crystal was relaxed beforehand in r²SCAN+rVV10 in VASP. The learned potential PET-MAD ranked its faces and endings, and with D3 chose the arrangement, and but for magnetic metals and some other magnets set the film's thinning and inner displacements and each slab's far face, which DFT holds as they are. r²SCAN+rVV10 in our DFT code (PAW, 480 eV, dipole correction) relaxed up to 6 Å on each side of the interface, and the same atoms of each slab alone, for up to three pairs of endings. The values are those of the pair with the highest work of separation less the cost of its two cuts, which is the potential's less what the bare slabs gain in DFT. Band edges are those of the unstrained bulk crystals in HSE06, plus any spin–orbit shift from r²SCAN in VASP, lined up by the atoms' potentials in each slab's middle, and followed to the interface along any field there.", "check_against_measurements": {"summary": "The valence offsets were compared with published measurements on 103 pairs, whatever face was measured, and the conduction offsets on 40, many of them derived from measured gaps. They were 0.91 and 0.93 eV off (root mean square). Half of the valence offsets were within 0.38 eV, but 19 missed by over 1 eV, and the worst by 3.9 eV. Sorted afterwards, those with a face that is said to be made neutral by a partly filled plane, or with a warning of a field, did no better than predicting no change, and those with a gap of over 6 eV were about 1.2 eV off. The work and the dipole are unchecked. About a fifth of the library was added after this comparison: most of its magnets, ordered alloys and semimetals, every crystal of over 24 atoms, and those with Pr, Nd or a noble gas.", "properties": {"valence offset": {"bar": "missed, with a mean error in a change of 0.92 eV, against a bar of 0.35 and 1.76 for predicting no change", "least_change_taken_as_resolved": "0.95 eV"}, "conduction offset": {"bar": "missed, with a mean error in a change of 0.70 eV, against a bar of 0.35 and 1.42 for predicting no change", "least_change_taken_as_resolved": "0.95 eV"}}}, "warnings": ["Nothing tests how far the two crystals would react in time, or whether this interface could be grown. Other faces, endings or oxygen contents can give very different values."], "caution": "Some of these results are doubtful; see the notes after them.", "substrate": {"formula": "CaIn2P2", "space_group": "P6_3/mmc", "lattice_lengths_A": [4.036, 4.036, 17.422], "face": "(0001)", "cells_in_the_ending": 1, "outer_planes_before_relaxing": "In, P at 1.2 Å, Ca at 3.0 Å", "on_the_relaxed_bare_face": "each element's outermost atom lies at a depth of 0.0 Å for In, 1.6 Å for P and 3.6 Å for Ca", "hse06_gap_eV": 1.14, "r2scan_rvv10_gap_without_spin_orbit_coupling_eV": 0.86, "spin_orbit_coupling_included": true, "bare_ionisation_energy_eV": 4.52, "bare_electron_affinity_eV": 3.38}, "film": {"formula": "BaSe3", "space_group": "P-42_1m", "lattice_lengths_A": [7.308, 7.308, 4.229], "face": "(100)", "cells_in_the_ending": 1, "outer_planes_before_relaxing": "Se, BaSe at 1.4 Å, Se at 2.8 Å", "on_the_relaxed_bare_face": "each element's outermost atom lies at a depth of 0.0 Å for Se and 1.7 Å for Ba", "note": "The lattice lengths are the unstrained crystal's, and the bare levels the strained film's.", "hse06_gap_eV": 1.86, "r2scan_rvv10_gap_without_spin_orbit_coupling_eV": 1.33, "spin_orbit_coupling_included": true, "bare_ionisation_energy_eV": 5.91, "bare_electron_affinity_eV": 4.05}, "fit": "1 cell of BaSe₃(100) on 2 of CaIn₂P₂(0001), with [001] along [11-20], in 28.2 Å² and 58 atoms; the film is strained by −4.3% and −4.6% in the plane and +4.6% along its normal", "values": {"valence_offset_eV": -1.72, "conduction_offset_eV": -1.0, "work_of_separation_J_per_m2": 1.38, "shortest_distance_across_A": 2.71, "interface_dipole_eV": -0.33, "alignment": "staggered (type II), with the lower conduction edge in BaSe₃ and the higher valence edge in CaIn₂P₂"}, "standard_errors": {"valence_offset_eV": 0.2, "conduction_offset_eV": 0.2, "interface_dipole_eV": 0.2}, "definitions": {"valence_offset_eV": "The film's valence edge less the substrate's.", "conduction_offset_eV": "The film's conduction edge less the substrate's.", "work_of_separation_J_per_m2": "The energy to part the interface into two relaxed slabs, with the film still strained.", "shortest_distance_across_A": "The shortest distance between an atom of the substrate and one of the film.", "interface_dipole_eV": "How far joining raises the film's levels against the substrate's, from where a common vacuum level puts them.", "standard_errors": "Rough allowances for tied endings, a field in a slab, charge in r²SCAN's bands or a semimetal's gap on the k-mesh. They aren't statistical, and leave out the method's own error."}, "search": ["the learned potential PET-MAD, with D3's dispersion, relaxed 32 placings, and has a work of separation of 1.43 J/m² for this one", "CaIn₂P₂ ends, before relaxing and in one cell of its face, in In, P at 1.2 Å, Ca at 3.0 Å", "BaSe₃ ends, before relaxing and in one cell of its face, in Se, BaSe at 1.4 Å, Se at 2.8 Å"], "other_endings": [], "bonding": "shortest distance across 2.71 Å (Se–In, the film's atom first); contacts within 1.17 times their covalent radii and 0.7 Å of both atoms' shortest: Se–In 14.2 per nm² at 2.71–2.98 Å", "structure": {"cell_A": [[4.036, 0.0, 0.0], [0.0, 6.99, 0.0], [0.0, 0.0, 64.8]], "symbols": "In P Ca P In In P Ca P In In P Ca P In In P Ca P In In P Ca P In In P Ca P In Se Ba Se Se Se Ba Se Se Se Ba Se Se Se Ba Se Se Se Ba Se Se Se Ba Se Se Se Ba Se Se", "substrate_atoms": 30, "positions_from_the_learned_potential_A": [[2.02, 1.16, 6.7], [0.0, 2.33, 7.95], [0.0, 0.0, 9.68], [2.02, 1.16, 11.5], [0.0, 2.33, 12.67], [0.0, 2.33, 15.45], [2.02, 1.16, 16.63], [0.0, 0.0, 18.42], [0.0, 2.33, 20.21], [2.02, 1.16, 21.39], [2.02, 1.16, 24.16], [0.0, 2.33, 25.34], [4.03, 6.98, 27.18], [1.99, 1.22, 28.92], [4.02, 2.25, 30.22], [4.04, 4.66, 6.7], [2.02, 5.83, 7.95], [2.02, 3.5, 9.68], [0.0, 4.66, 11.5], [2.02, 5.82, 12.67], [2.02, 5.82, 15.45], [0.0, 4.66, 16.63], [2.02, 3.49, 18.42], [2.02, 5.82, 20.21], [0.0, 4.66, 21.39], [0.0, 4.66, 24.16], [2.02, 5.82, 25.34], [2.02, 3.5, 27.15], [0.02, 4.59, 28.91], [2.08, 5.86, 30.11], [0.21, 4.0, 58.1], [2.25, 5.98, 56.38], [2.85, 2.67, 56.75], [0.16, 1.31, 55.23], [0.24, 4.66, 54.17], [2.2, 2.49, 52.77], [1.57, 6.01, 52.72], [0.23, 0.35, 51.28], [0.16, 3.85, 50.38], [2.22, 5.99, 48.92], [2.87, 2.5, 48.93], [0.16, 1.16, 47.46], [0.23, 4.65, 46.56], [2.2, 2.5, 45.1], [1.56, 6.0, 45.1], [0.23, 0.35, 43.64], [0.16, 3.85, 42.74], [2.22, 5.99, 41.27], [2.87, 2.5, 41.28], [0.16, 1.16, 39.81], [0.23, 4.65, 38.92], [2.21, 2.5, 37.58], [1.47, 6.04, 37.43], [0.22, 0.57, 35.92], [3.79, 3.07, 34.42], [2.11, 5.76, 34.06], [2.6, 2.98, 32.37], [0.16, 6.73, 31.8]], "relaxed_positions_A": [[2.02, 1.16, 6.7], [0.0, 2.33, 7.95], [0.0, 0.0, 9.68], [2.02, 1.16, 11.5], [0.0, 2.33, 12.67], [0.0, 2.33, 15.45], [2.02, 1.16, 16.63], [0.0, 0.0, 18.42], [0.0, 2.33, 20.21], [2.02, 1.16, 21.39], [2.02, 1.16, 24.16], [0.0, 2.33, 25.34], [4.04, 6.98, 27.15], [2.01, 1.21, 28.92], [4.03, 2.25, 30.21], [4.04, 4.66, 6.7], [2.02, 5.83, 7.95], [2.02, 3.5, 9.68], [0.0, 4.66, 11.5], [2.02, 5.82, 12.67], [2.02, 5.82, 15.45], [0.0, 4.66, 16.63], [2.02, 3.49, 18.42], [2.02, 5.82, 20.21], [0.0, 4.66, 21.39], [0.0, 4.66, 24.16], [2.02, 5.82, 25.34], [2.03, 3.49, 27.12], [0.03, 4.59, 28.92], [2.07, 5.86, 30.09], [0.21, 4.05, 58.08], [2.25, 6.02, 56.36], [2.85, 2.71, 56.73], [0.16, 1.36, 55.21], [0.24, 4.71, 54.15], [2.2, 2.54, 52.74], [1.57, 6.06, 52.7], [0.23, 0.4, 51.26], [0.16, 3.9, 50.36], [2.23, 6.04, 48.9], [2.87, 2.55, 48.9], [0.16, 1.2, 47.44], [0.23, 4.7, 46.54], [2.2, 2.55, 45.08], [1.56, 6.04, 45.08], [0.23, 0.4, 43.62], [0.16, 3.9, 42.72], [2.23, 6.04, 41.25], [2.87, 2.55, 41.26], [0.16, 1.2, 39.79], [0.23, 4.7, 38.89], [2.19, 2.55, 37.53], [1.49, 6.08, 37.43], [0.2, 0.61, 35.91], [3.7, 3.02, 34.41], [2.08, 5.78, 34.02], [2.54, 3.0, 32.34], [0.11, 6.74, 31.83]], "largest_force_eV_per_A": 0.015}, "notes_on_the_results": {"warnings": ["Alone, the slab of CaIn₂P₂ has states deep in its gap, as a face that isn't fully reconstructed does. Its bare levels, the dipole and the work may therefore be far from a real surface's, and so may the line-up where the crystals hardly bond.", "In r²SCAN's narrower gaps the two crystals' bands overlap, so charge that passes between them may make the offsets too small.", "The joined cell has rearranged, moving an atom of Se in BaSe₃ by 1.5 Å, and another search could end elsewhere.", "The crystals have begun to react or mix, and the values include that. These atoms have lost at least half of their shortest bonds to their own crystal, and are bonded to the other: 2 Se of BaSe₃ (from Se to In)."]}, "run_times": ["structure search with the learned potential PET-MAD and D3 (58 atoms): 79 s on 16 vCPUs (Intel Xeon).", "r²SCAN+rVV10 potentials and edges of a bulk crystal in our DFT code, 2 runs (8 to 10 atoms): 6 to 14 s each on 16 vCPUs (AMD EPYC, Intel Xeon).", "HSE06 band edges of a bulk crystal in our DFT code, 2 runs (8 to 10 atoms): 13 to 23 s each on 16 vCPUs (AMD EPYC, Intel Xeon).", "r²SCAN+rVV10 relaxation of a slab in our DFT code, 3 runs (28 to 58 atoms): 31 to 245 s each on 16 vCPUs (AMD EPYC, Intel Xeon).", "r²SCAN+rVV10 single point of a slab in our DFT code, 3 runs (28 to 58 atoms): 27 to 105 s each on 16 vCPUs (AMD EPYC, Intel Xeon)."]}